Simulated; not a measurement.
{"property": "how strain changes a point defect's energies", "host": "polar Hf0.5Zr0.5O2 with its cations ordered", "formula": "HfZrO4", "defect": "Ga on a site of Hf paired with Si on a site of Hf", "symbol": "Ga_Hf–Si_Hf", "method": "Plane-wave PAW DFT, in a supercell of 144 sites with one k-point away from Γ, Gaussian smearing of 0.01 eV and no symmetry, at 0 K and without vibrations, dispersion or spin–orbit coupling. Each charge starts from its own lowest site, structure and spin, which a search of many sites, rebonded shapes and random moves had found in r²SCAN and HSE06, without strain and with an older build. HSE06 relaxed the atoms to 0.005 eV/Å without strain, and to 0.01 at each strain of the series. DD-r²SCAN and r²SCAN each moved the atoms again, without strain. Each method has its own lattice and elastic constants, and its cutoff's middle is 510 eV in HSE06, 570 eV in DD-r²SCAN and 570 eV in r²SCAN. DD-r²SCAN is a dielectric-dependent global hybrid on r²SCAN, whose 20.5% of exact exchange is the inverse of r²SCAN's optical permittivity. Each relaxed cell was searched for lower electronic states. A strained one starts from the unstrained structure and magnetic order, so another form may come lower under strain. Dipoles come from the stress less the perfect supercell's, averaged over the defect's own symmetry. Charged formation energies have Kumagai and Oba's correction, with r²SCAN's static permittivity and its slope in the strain. Their dipoles take the band edge's own slope, in place of the program's estimated offset.", "known_error": "Against measurements, and as a share of their mean size, HSE06 missed the volumes of 12 dopants in Si, Ge, GaAs and diamond by 20% on average, the pressure shifts of 16 levels in Si, Ge, GaAs and InP by 19%, and the traceless dipoles of 6 defects in Si and diamond by 26%, with every clear sign right. Most of those levels' shifts are largely the band's own. No other host was checked, and so no oxide or nitride.", "definitions": "Strain and stress are positive in tension. The conventional cell's a lies along x and its b in the plane of x and y, and tensors are listed as xx, yy, zz, yz, xz and xy. The elastic dipole is minus the formation energy's slope in the strain, with the atoms' chemical potentials fixed. The relaxation volume is that energy's slope in the pressure, where 1 Å³ is 6.24 meV/GPa. It's the crystal's change of volume at a fixed number of sites. An atom's listed neighbours are only its nearest, and may leave out bonds that are over about a tenth longer. A charged defect's values depend on where its electrons go, and have the Fermi level tied to the valence band's top unless they name the conduction band. Where a strain splits either edge, dipoles and slopes take its mean, while the series takes the highest valence state and the lowest conduction one. Under biaxial strain the crystal is a film on the named plane with a free face, and under uniaxial stress a bar along the named direction with free sides, both by linear elasticity. The values hold only for the printed form and its copies under the host's symmetry. Any form on an unlike site or along an unlike bond wasn't strained, though it can lie close in energy and have slopes of the other sign.", "notes": ["By the search it can also take the charge -3, 0, +1 and +2, at which it wasn't strained."], "host_crystal": {"space_group": "Pc", "a_b_c_Å": {"HSE06": [5.256, 5.046, 5.072], "DD-r²SCAN": [5.242, 5.034, 5.059], "r²SCAN": [5.265, 5.051, 5.078]}, "β_in_HSE06_degrees": 90.2, "volume_per_atom_Å3": {"HSE06": 11.21, "DD-r²SCAN": 11.13, "r²SCAN": 11.25}, "bulk_modulus_GPa": {"HSE06": 215, "DD-r²SCAN": 227, "r²SCAN": 214}, "elastic_constants_in_HSE06_GPa": {"C11": 370, "C12": 141, "C13": 105, "C22": 415, "C23": 132, "C25": 3, "C33": 406, "C35": 3, "C44": 95, "C46": -2, "C55": 88, "C66": 130}, "band_gap_eV": {"HSE06": 5.63, "DD-r²SCAN": 6.36, "r²SCAN": 4.47}, "gap_under_pressure_meV_per_GPa": {"HSE06": 10.9, "DD-r²SCAN": 13.5, "r²SCAN": 13.0}, "dipole_to_add_per_unit_charge_for_the_conduction_band_in_HSE06_eV": [-0.3, 3.6, 4.3, 0.0, 0.6, 0.0]}, "states": [{"charge": -1, "net_spin_μB": 0, "structure_in_HSE06": {"point_group_within_0.1_Å": "1", "in_words": "One Si has 4 O at 1.63 to 1.69 Å, and lies 0.82 Å from a site of Hf, which in the perfect crystal has 7 neighbours at a mean 2.15 Å. One Ga has 6 O at 1.93 to 2.07 Å, and lies 0.28 Å from a site of Hf, which in the perfect crystal has 7 neighbours at a mean 2.15 Å. The host's other largest moves are O by 0.71 Å, O by 0.40 Å, O by 0.37 Å and O by 0.35 Å.", "nearest_atoms_Å": ["Ga 1.20 -1.02 0.18", "Si -1.20 1.02 -0.18", "O -2.44 0.12 -0.74", "O 0.16 0.28 -0.78", "O -1.10 0.73 1.45", "O -0.90 2.43 -1.05", "O 1.54 0.03 1.81", "O 1.95 -2.32 -1.19", "O -0.31 -1.99 1.15", "O 2.28 -2.35 1.31", "O 2.74 0.03 -0.71", "O -3.48 2.88 -1.40"]}, "Bader_charges_and_volumes_in_HSE06": "Si +3.28 e and 3.1 Å³; Ga +2.05 e and 7.1 Å³; the perfect host's Hf +2.78 e and 9.7 Å³; the perfect host's O -1.38 e and 11.9 Å³; the perfect host's Zr +2.74 e and 9.8 Å³", "elastic_dipole_eV": {"HSE06": [10.1, 3.3, 0.0, 8.3, 6.7, -1.7], "DD-r²SCAN": [9.4, 3.0, 0.0, 8.5, 6.5, -2.0], "r²SCAN": [9.9, 3.7, 0.4, 8.1, 6.1, -1.9]}, "relaxation_volume_Å3": {"HSE06": 3.4, "DD-r²SCAN": 2.9, "r²SCAN": 3.5}, "relaxation_volume_with_the_Fermi_level_at_the_conduction_band_Å3": {"HSE06": 1.7, "DD-r²SCAN": 0.8, "r²SCAN": 1.4}, "slopes_of_the_formation_energy": {"meV_per_%_of_biaxial_strain": {"(0 0 1)": {"HSE06": -132, "DD-r²SCAN": -124, "r²SCAN": -134}}, "meV_per_%_of_strain_under_uniaxial_stress": {"[1 0 0]": {"HSE06": -92, "DD-r²SCAN": -86, "r²SCAN": -89}}}}], "agreement_of_the_methods": "Each of the defect's volumes and slopes has 3 methods. Of the 4 that aren't close to zero, they agree on every sign, and their range is a median 12% of the largest size.", "series_in_HSE06": {"hydrostatic_pressure": {"volume_change_%": [-1.5, 0.0, 1.5], "pressure_GPa": [3.38, 0.0, -3.06], "band_gap_eV": [5.668, 5.627, 5.598], "charge_-1": {"change_in_formation_energy_meV": [55, 0, -74], "mean_distance_from_Si_to_its_4_nearest_O_Å": [1.659, 1.659, 1.66], "mean_distance_from_Ga_to_its_6_nearest_O_Å": [2.006, 2.013, 2.02]}}, "biaxial_strain_on_(0 0 1)": {"strain_%": [-2.0, -1.0, 0.0, 1.0, 2.0], "stress_GPa": [-10.21, -4.89, 0.0, 4.36, 8.01], "volume_change_per_unit_strain": 1.42, "band_gap_eV": [5.648, 5.638, 5.627, 5.625, 5.643], "rise_of_the_valence_top_beyond_its_mean_slope_meV": [0, -1, 0, -4, -19], "charge_-1": {"change_in_formation_energy_meV": [112, 93, 0, -161, -378], "mean_distance_from_Si_to_its_4_nearest_O_Å": [1.663, 1.661, 1.659, 1.658, 1.656], "mean_distance_from_Ga_to_its_6_nearest_O_Å": [2.002, 2.007, 2.013, 2.019, 2.025]}}, "uniaxial_stress_along_[1 0 0]": {"strain_%": [-1.0, 0.0, 1.0], "stress_GPa": [-3.24, 0.0, 2.98], "volume_change_per_unit_strain": 0.55, "band_gap_eV": [5.607, 5.627, 5.648], "charge_-1": {"change_in_formation_energy_meV": [77, 0, -104], "mean_distance_from_Si_to_its_4_nearest_O_Å": [1.659, 1.659, 1.659], "mean_distance_from_Ga_to_its_6_nearest_O_Å": [2.012, 2.013, 2.014]}}}, "run_times": ["HSE06 relaxation and search for lower states of the perfect supercell, in the DFT code (144 atoms): 38 s on one H100.", "HSE06 relaxation and search for lower states, in the DFT code (144 atoms): 48 s on one H100.", "HSE06 relaxations and searches for lower states under strain of the perfect supercell, in the DFT code, 2 runs (144 atoms): 71 to 140 s each on one H200.", "HSE06 relaxations and searches for lower states under strain of the perfect supercell, in the DFT code (144 atoms): 72 s on one H100.", "HSE06 relaxations and searches for lower states under strain, in the DFT code (144 atoms): 323 s on one H100.", "DD-r²SCAN relaxation and search for lower states of the perfect supercell, in the DFT code (144 atoms): 51 s on one H100.", "DD-r²SCAN relaxation and search for lower states, in the DFT code (144 atoms): 49 s on one H100.", "r²SCAN relaxation and search for lower states of the perfect supercell, in the DFT code (144 atoms): 185 s on 8 vCPUs (AMD EPYC).", "r²SCAN relaxation and search for lower states, in the DFT code (144 atoms): 281 s on 8 vCPUs (AMD EPYC 9755)."]}